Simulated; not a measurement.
{"formula": "VNi15In4", "space_group": "P4/mmm", "property": "plasma frequency and Fermi velocity", "method": {"name": "r²SCAN", "program": "The DFT code and BoltzTraP2 26.3.1", "known_error": "In our tests on 28 metals, its plasma frequencies missed the measured ones by 13% in the median and were mostly too high, most of all in the magnets Fe and FeSn, at 1.7 and 2.6 times the measured."}, "notes": ["BoltzTraP2 interpolated the bands from 546 irreducible k-points. The sums over the Fermi surface are at 300 K, without spin–orbit coupling. The plasma frequency is Drude's, unscreened. All electrons are taken to have one mean free path λ, which isn't calculated. Correlations that make electrons heavier are left out.", "These are the figures of the magnetic order that is given, and can change much with that order."], "caution": "The crystal's structure or ground state is in some doubt; see the notes after the results.", "values": {"plasma_frequency_eV": 2.65, "rms_fermi_velocity_1e5_m_per_s": 2.42, "resistivity_times_mean_free_path_1e-16_ohm_m2": 21.3, "lowest_plasma_frequency_eV": 1.86, "highest_plasma_frequency_eV": 2.96, "resistivity_times_mean_free_path_along_best_axis_1e-16_ohm_m2": 17.2, "resistivity_times_mean_free_path_along_worst_axis_1e-16_ohm_m2": 40.5, "spin_polarisation_of_current_percent": 25}, "structure": {"cell": {"a": 3.663, "c": 18.269}, "sites": [["V", "1a", 0, 0, 0], ["Ni", "1c", 0.5, 0.5, 0], ["Ni", "2e", 0, 0.5, 0.5], ["Ni", "2h", 0.5, 0.5, 0.193], ["Ni", "2h", 0.5, 0.5, 0.3972], ["Ni", "4i", 0, 0.5, 0.0889], ["Ni", "4i", 0, 0.5, 0.2955], ["In", "2g", 0, 0, 0.1935], ["In", "2g", 0, 0, 0.3976]], "relaxed_in": "r²SCAN", "starting_structure": "a guess, made by putting other elements into a known structure and scaling its cell"}, "ground_state": {"method": "r²SCAN", "program": "dft", "energy_above_hull_meV_per_atom": 45, "magnetic_order": "ferromagnetic", "kind_of_order_is_decided_in_this_method": false}, "notes_on_the_results": {"notes": ["The plasma frequency is 2.96 eV in the ab plane and 1.86 along c, with a root mean square of 2.65.", "The resistivity times λ is 17.2 × 10⁻¹⁶ Ω m² in the ab plane and 40.5 along c, with a harmonic mean of 21.3.", "The mean plasma frequency is 2.09 eV for the majority spin and 1.62 eV for the minority spin, which add in squares. In these sums the two spins have 0.11 and 0.45 states per eV and atom, with root-mean-square velocities of 4.34 and 1.65 × 10⁵ m/s. With one relaxation time, the current's spin polarisation is 25%, in favour of the majority spin.", "The remaining notes are on the crystal's structure and ground state.", "The magnetic order is undecided, since the lowest states are too close to rank with confidence. DFT often gives a metal weak moments that the real one lacks, so this one's may not be real."]}, "run_times": {"this_property": ["r²SCAN single point with band energies, 12 runs (20 atoms, 900 k-points, spin-polarised): from 99 s (bands at 182 k-points) to 3.7 min (bands at 160 k-points) on 16 vCPUs (Intel Xeon), summing to 29 min.", "BoltzTraP2, band interpolation and Boltzmann transport, 4 runs (20 atoms): from 7 s (36 bands, 45 irreducible k-points) to 15 s (37 bands, 546 irreducible k-points) on 4 vCPUs (Intel Xeon), summing to 38 s.", "Together these used 7.8 vCPU-hours."]}}